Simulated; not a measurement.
{"property": "how strain changes a point defect's energies", "host": "crystalline InGaZnO4 with Ga and Zn ordered", "formula": "InGaZnO4", "defect": "Re on a site of Ga", "symbol": "Re_Ga", "method": "Plane-wave PAW DFT, in a supercell of 168 sites with one k-point away from Γ, Gaussian smearing of 0.01 eV and no symmetry, at 0 K and without vibrations, dispersion or spin–orbit coupling. Each charge starts from its own lowest site, structure and spin, which a search of many sites, rebonded shapes and random moves had found in r²SCAN and HSE06, without strain. HSE06 relaxed the atoms to 0.005 eV/Å without strain, and to 0.01 at each strain of the series. DD-r²SCAN and r²SCAN each moved the atoms again, without strain. Each method has its own lattice and elastic constants, and its cutoff's middle is 510 eV in HSE06, 570 eV in DD-r²SCAN and 570 eV in r²SCAN. DD-r²SCAN is a dielectric-dependent global hybrid on r²SCAN, whose 24.7% of exact exchange is the inverse of r²SCAN's optical permittivity. Each relaxed cell was searched for lower electronic states, with an open shell's net spin held. A strained one starts from the unstrained structure and magnetic order, so another form may come lower under strain. Dipoles come from the stress less the perfect supercell's, averaged over the defect's own symmetry. Charged formation energies have Kumagai and Oba's correction, with r²SCAN's static permittivity and its slope in the strain. Their dipoles take the band edge's own slope, in place of the program's estimated offset.", "known_error": "Against measurements, and as a share of their mean size, HSE06 missed the volumes of 12 dopants in Si, Ge, GaAs and diamond by 20% on average, the pressure shifts of 16 levels in Si, Ge, GaAs and InP by 19%, and the traceless dipoles of 6 defects in Si and diamond by 26%, with every clear sign right. Most of those levels' shifts are largely the band's own. No other host was checked, and so no oxide or nitride.", "definitions": "Strain and stress are positive in tension. The conventional cell's a lies along x and its b in the plane of x and y, and tensors are listed as xx, yy, zz, yz, xz and xy. The elastic dipole is minus the formation energy's slope in the strain, with the atoms' chemical potentials fixed. The relaxation volume is that energy's slope in the pressure, where 1 Å³ is 6.24 meV/GPa. It's the crystal's change of volume at a fixed number of sites. An atom's listed neighbours are only its nearest, and may leave out bonds that are over about a tenth longer. A charged defect's values depend on where its electrons go, and have the Fermi level tied to the valence band's top unless they name the conduction band. Where a strain splits either edge, dipoles and slopes take its mean, while the series takes the highest valence state and the lowest conduction one. Under biaxial strain the crystal is a film on the named plane with a free face, and under uniaxial stress a bar along the named direction with free sides, both by linear elasticity. The values hold only for the printed form and its copies under the host's symmetry. Any form on an unlike site or along an unlike bond wasn't strained, though it can lie close in energy and have slopes of the other sign.", "notes": ["By the search it can also take the charge +1, at which it wasn't strained.", "All the methods share a supercell and k-point that needn't have the host's symmetry. Where an unpaired electron has nearly equal orbitals to choose from, that can pick one or turn the dipole.", "At a volume change of +1.5% in HSE06, the charge +4 may have changed its form, as an atom moved 0.31 Å."], "host_crystal": {"space_group": "P2/m", "a_b_c_Å": {"HSE06": [5.751, 3.292, 8.862], "DD-r²SCAN": [5.718, 3.272, 8.774], "r²SCAN": [5.758, 3.296, 8.828]}, "β_in_HSE06_degrees": 103.1, "volume_per_atom_Å3": {"HSE06": 11.67, "DD-r²SCAN": 11.42, "r²SCAN": 11.65}, "bulk_modulus_GPa": {"HSE06": 171, "DD-r²SCAN": 189, "r²SCAN": 176}, "elastic_constants_in_HSE06_GPa": {"C11": 278, "C12": 146, "C13": 133, "C15": 8, "C22": 283, "C23": 132, "C25": -10, "C33": 206, "C35": 2, "C44": 73, "C46": -11, "C55": 71, "C66": 66}, "band_gap_eV": {"HSE06": 3.03, "DD-r²SCAN": 4.2, "r²SCAN": 1.79}, "gap_under_pressure_meV_per_GPa": {"HSE06": 23.1, "DD-r²SCAN": 23.0, "r²SCAN": 19.7}, "dipole_to_add_per_unit_charge_for_the_conduction_band_in_HSE06_eV": [6.1, 8.3, 1.0, 0.0, 0.0, 0.0]}, "states": [{"charge": 4, "net_spin_μB": 0, "structure_in_HSE06": {"point_group_within_0.1_Å": "m", "in_words": "One Re has 4 O at 1.73 to 1.77 Å and 1 O at 2.07 Å, and lies on a site of Ga, which in the perfect crystal has 5 neighbours at a mean 1.95 Å. The host's other largest moves are O by 0.31 Å.", "nearest_atoms_Å": ["Re 0.00 0.00 0.00", "O -1.73 0.01 -0.10", "O 0.86 -1.52 -0.18", "O 0.85 1.52 -0.19", "O 0.06 0.00 1.77", "O -0.08 0.00 -2.07"]}, "Bader_charges_and_volumes_in_HSE06": "Re +3.10 e and 9.9 Å³; the perfect host's Ga +1.99 e and 8.0 Å³; the perfect host's In +1.98 e and 11.6 Å³; the perfect host's O -1.33 e and 13.1 Å³; the perfect host's Zn +1.35 e and 9.8 Å³", "elastic_dipole_eV": {"HSE06": [21.0, 13.8, 33.0, 0.0, 0.6, 0.0], "DD-r²SCAN": [21.4, 14.1, 34.5, 0.0, 0.2, 0.0], "r²SCAN": [21.0, 14.5, 34.5, 0.0, -0.6, 0.0]}, "relaxation_volume_Å3": {"HSE06": 24.0, "DD-r²SCAN": 22.1, "r²SCAN": 23.4}, "relaxation_volume_with_the_Fermi_level_at_the_conduction_band_Å3": {"HSE06": 38.7, "DD-r²SCAN": 36.8, "r²SCAN": 36.0}, "slopes_of_the_formation_energy": {"meV_per_%_of_biaxial_strain": {"(0 0 1)": {"HSE06": 78, "DD-r²SCAN": 69, "r²SCAN": 71}}, "meV_per_%_of_strain_under_uniaxial_stress": {"[1 0 0]": {"HSE06": -19, "DD-r²SCAN": -25, "r²SCAN": -19}}}}, {"charge": 3, "net_spin_μB": 1, "structure_in_HSE06": {"point_group_within_0.04_Å": "1", "in_words": "One Re has 4 O at 1.77 to 1.86 Å and 1 O at 2.08 Å, and lies on a site of Ga, which in the perfect crystal has 5 neighbours at a mean 1.95 Å. The largest moments, in μB, are 0.68 on Re and 0.11 on O.", "nearest_atoms_Å": ["Re 0.00 0.00 0.00", "O 0.80 -1.57 -0.11", "O -1.79 0.04 -0.13", "O 0.79 1.61 -0.15", "O -0.03 0.03 1.86", "O -0.09 0.01 -2.08"]}, "Bader_charges_and_volumes_in_HSE06": "Re +2.83 e and 10.9 Å³", "elastic_dipole_eV": {"HSE06": [13.2, 9.3, 23.1, 0.1, 0.1, -0.1], "DD-r²SCAN": [13.7, 9.6, 24.7, 0.1, -0.1, -0.2], "r²SCAN": [13.6, 10.4, 24.9, 0.0, -0.6, 0.0]}, "relaxation_volume_Å3": {"HSE06": 16.3, "DD-r²SCAN": 15.4, "r²SCAN": 16.5}, "relaxation_volume_with_the_Fermi_level_at_the_conduction_band_Å3": {"HSE06": 27.4, "DD-r²SCAN": 26.4, "r²SCAN": 26.0}, "slopes_of_the_formation_energy": {"meV_per_%_of_biaxial_strain": {"(0 0 1)": {"HSE06": 73, "DD-r²SCAN": 72, "r²SCAN": 68}}, "meV_per_%_of_strain_under_uniaxial_stress": {"[1 0 0]": {"HSE06": 0, "DD-r²SCAN": -3, "r²SCAN": 1}}}}, {"charge": 2, "net_spin_μB": 2, "structure_in_HSE06": {"point_group_within_0.04_Å": "m", "in_words": "One Re has 5 O at 1.80 to 2.09 Å, and lies on a site of Ga, which in the perfect crystal has 5 neighbours at a mean 1.95 Å. The largest moments, in μB, are 1.44 on Re, 0.10 on O, 0.10 on O and 0.10 on O.", "nearest_atoms_Å": ["Re 0.00 0.00 0.00", "O -1.80 0.01 -0.10", "O 0.89 1.62 -0.13", "O 0.89 -1.62 -0.12", "O 0.03 0.00 1.96", "O -0.06 0.00 -2.09"]}, "Bader_charges_and_volumes_in_HSE06": "Re +2.55 e and 11.9 Å³", "elastic_dipole_eV": {"HSE06": [8.6, 5.3, 16.3, 0.0, 0.3, 0.0], "DD-r²SCAN": [9.1, 5.9, 17.9, 0.0, 0.2, 0.0], "r²SCAN": [9.2, 6.4, 17.9, 0.0, -0.1, 0.0]}, "relaxation_volume_Å3": {"HSE06": 11.1, "DD-r²SCAN": 10.7, "r²SCAN": 11.4}, "relaxation_volume_with_the_Fermi_level_at_the_conduction_band_Å3": {"HSE06": 18.5, "DD-r²SCAN": 18.1, "r²SCAN": 17.8}, "slopes_of_the_formation_energy": {"meV_per_%_of_biaxial_strain": {"(0 0 1)": {"HSE06": 70, "DD-r²SCAN": 71, "r²SCAN": 64}}, "meV_per_%_of_strain_under_uniaxial_stress": {"[1 0 0]": {"HSE06": 4, "DD-r²SCAN": 2, "r²SCAN": 3}}}}], "levels": [{"transition": "(+4/+3)", "notes": ["In r²SCAN it lies outside the gap."], "above_the_valence_band_eV": {"HSE06": 0.53, "DD-r²SCAN": 0.76, "r²SCAN": -0.19}, "growth_of_its_distance_from_the_valence_band_meV_per_GPa": {"HSE06": -48, "DD-r²SCAN": -42, "r²SCAN": -43}, "growth_of_its_distance_from_the_conduction_band_meV_per_GPa": {"HSE06": 71, "DD-r²SCAN": 65, "r²SCAN": 63}}, {"transition": "(+3/+2)", "above_the_valence_band_eV": {"HSE06": 1.16, "DD-r²SCAN": 1.43, "r²SCAN": 0.43}, "growth_of_its_distance_from_the_valence_band_meV_per_GPa": {"HSE06": -33, "DD-r²SCAN": -29, "r²SCAN": -31}, "growth_of_its_distance_from_the_conduction_band_meV_per_GPa": {"HSE06": 56, "DD-r²SCAN": 52, "r²SCAN": 51}}], "agreement_of_the_methods": "Each of the defect's volumes and slopes has 3 methods. Of the 14 that aren't close to zero, they agree on every sign, and their range is a median 8% of the largest size. They agree on the order of the charges' volumes.", "series_in_HSE06": {"hydrostatic_pressure": {"volume_change_%": [-1.5, 0.0, 1.5], "pressure_GPa": [2.68, 0.0, -2.45], "band_gap_eV": [3.092, 3.032, 2.974], "charge_+4": {"change_in_formation_energy_meV": [377, 0, -441], "the_same_at_the_conduction_band_meV": [615, 0, -675], "mean_distance_from_Re_to_its_4_nearest_O_Å": [1.752, 1.753, 1.752]}, "charge_+3": {"change_in_formation_energy_meV": [258, 0, -254], "the_same_at_the_conduction_band_meV": [436, 0, -429], "mean_distance_from_Re_to_its_4_nearest_O_Å": [1.802, 1.804, 1.807]}, "charge_+2": {"change_in_formation_energy_meV": [179, 0, -171], "the_same_at_the_conduction_band_meV": [298, 0, -288], "mean_distance_from_Re_to_its_4_nearest_O_Å": [1.863, 1.867, 1.872]}, "(+4/+3)_above_the_valence_band_eV": [0.408, 0.527, 0.714], "(+3/+2)_above_the_valence_band_eV": [1.08, 1.159, 1.242]}, "biaxial_strain_on_(0 0 1)": {"strain_%": [-2.0, -1.0, 0.0, 1.0, 2.0], "stress_GPa": [-5.47, -2.64, 0.0, 2.47, 4.77], "volume_change_per_unit_strain": 0.71, "band_gap_eV": [3.303, 3.166, 3.032, 2.904, 2.783], "rise_of_the_valence_top_beyond_its_mean_slope_meV": [0, 0, 0, -1, -5], "charge_+4": {"change_in_formation_energy_meV": [-231, -135, 0, 43, 50], "the_same_at_the_conduction_band_meV": [851, 399, 0, -471, -948], "mean_distance_from_Re_to_its_4_nearest_O_Å": [1.752, 1.751, 1.753, 1.753, 1.753]}, "charge_+3": {"change_in_formation_energy_meV": [-139, -62, 0, 50, 85], "the_same_at_the_conduction_band_meV": [673, 339, 0, -335, -663], "mean_distance_from_Re_to_its_4_nearest_O_Å": [1.806, 1.804, 1.804, 1.805, 1.806]}, "charge_+2": {"change_in_formation_energy_meV": [-125, -64, 0, 61, 115], "the_same_at_the_conduction_band_meV": [416, 204, 0, -196, -384], "mean_distance_from_Re_to_its_4_nearest_O_Å": [1.866, 1.866, 1.867, 1.868, 1.869]}, "(+4/+3)_above_the_valence_band_eV": [0.619, 0.6, 0.527, 0.534, 0.562], "(+3/+2)_above_the_valence_band_eV": [1.173, 1.158, 1.159, 1.17, 1.189]}, "uniaxial_stress_along_[1 0 0]": {"strain_%": [-1.0, 0.0, 1.0], "stress_GPa": [-1.73, 0.0, 1.7], "volume_change_per_unit_strain": 0.24, "band_gap_eV": [3.063, 3.032, 3.002], "charge_+4": {"change_in_formation_energy_meV": [23, 0, -32], "the_same_at_the_conduction_band_meV": [145, 0, -154], "mean_distance_from_Re_to_its_4_nearest_O_Å": [1.753, 1.753, 1.753]}, "charge_+3": {"change_in_formation_energy_meV": [2, 0, -20], "the_same_at_the_conduction_band_meV": [94, 0, -111], "mean_distance_from_Re_to_its_4_nearest_O_Å": [1.804, 1.804, 1.807]}, "charge_+2": {"change_in_formation_energy_meV": [-2, 0, -1], "the_same_at_the_conduction_band_meV": [59, 0, -62], "mean_distance_from_Re_to_its_4_nearest_O_Å": [1.867, 1.867, 1.867]}, "(+4/+3)_above_the_valence_band_eV": [0.506, 0.527, 0.539], "(+3/+2)_above_the_valence_band_eV": [1.155, 1.159, 1.178]}}, "run_times": ["HSE06 relaxation and search for lower states of the perfect supercell, in the DFT code (168 atoms): 39 s on one H100.", "HSE06 relaxation and search for lower states, in the DFT code, 3 runs (168 atoms): 38 to 61 s each on one H200.", "HSE06 relaxations and searches for lower states under strain of the perfect supercell, in the DFT code, 3 runs (168 atoms): 62 to 110 s each on one H200.", "HSE06 relaxations and searches for lower states under strain, in the DFT code, 3 runs (168 atoms): 213 to 419 s each on one H200.", "DD-r²SCAN relaxation and search for lower states of the perfect supercell, in the DFT code (168 atoms): 48 s on one H200.", "DD-r²SCAN relaxation and search for lower states, in the DFT code, 3 runs (168 atoms): 50 to 94 s each on one H200.", "r²SCAN relaxation and search for lower states of the perfect supercell, in the DFT code (168 atoms): 88 s on 16 vCPUs (AMD EPYC).", "r²SCAN relaxation and search for lower states, in the DFT code, 3 runs (168 atoms): 214 to 365 s each on 16 vCPUs (AMD EPYC)."]}